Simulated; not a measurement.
{"formula": "Fr2LiGdBr6", "space_group": "Fm-3m", "property": "magnetocrystalline anisotropy and orbital moments", "method": {"name": "r²SCAN with spin–orbit coupling, by second variation with a local stand-in for r²SCAN's exchange–correlation kernel in the spins' response", "program": "dft", "known_error": "We haven't tested its orbital moments against measurements."}, "notes": ["These values belong to the calculated collinear order, which may well not be the real one, and another order would have others.", "The crystal and its order are cubic, so to second order in the coupling no direction is favoured. The fourth-order constant that is left isn't calculated.", "Orbital moments are means over a site's atoms, within atomic spheres, in second variation, and positive where parallel to the atom's spin.", "The finest k-mesh has 27 points, with 185 empty bands and a smearing of 0.05 eV.", "The remaining notes are on the crystal's structure and ground state.", "Nearly all the compounds of Fr from which the hull is built are copies of like elements' compounds, so a missing competing phase is likelier than usual.", "The gap of a halide in r²SCAN+rVV10 is typically 25 to 35% too narrow, by our tests.", "With spin–orbit coupling a gap in r²SCAN+rVV10 is usually too narrow, so it needn't be nearer the real one than the gap without.", "r²SCAN+rVV10 can choose the wrong magnetic order, or give one to a crystal that really has none."], "caution": "The crystal's structure or ground state is in some doubt; see the notes after the results.", "values": {"anisotropy_constant_MJ_per_m3": null, "spin_magnetisation_T": 0.24, "orbital_moments_μB": {"spins along a": {"Gd": 0.016}}}, "structure": {"cell": {"a": 11.064}, "sites": [["Fr", "8c", 0.25, 0.25, 0.25], ["Li", "4a", 0, 0, 0], ["Gd", "4b", 0.5, 0.5, 0.5], ["Br", "24e", 0.2465, 0, 0]], "relaxed_in": "r²SCAN+rVV10", "starting_structure": "a guess, made by putting other elements into another crystal's structure, with its cell estimated from like compounds, by learned potentials and a fit to DFT's volumes"}, "ground_state": {"method": "r²SCAN+rVV10", "program": "dft", "energy_above_hull_meV_per_atom": 0, "magnetic_order": "ferromagnetic", "kind_of_order_is_decided_in_this_method": false}, "notes_on_the_results": {"notes": ["Spin–orbit coupling is added to the collinear state by second variation. In r²SCAN the spin moments within atomic spheres are Gd 6.97 μB. Without spin–orbit coupling, and on a rough k-mesh, the gap is about 3.4 eV.", "The remaining notes are on the crystal's structure and ground state.", "The magnetic order is undecided, since the lowest states are too close to rank with confidence. The spins lie 7.8 Å or more apart and hardly couple, so they would be paramagnetic at all but the lowest temperatures."]}, "run_times": {"this_property": ["r²SCAN single point with force-theorem magnetic anisotropy (10 atoms, 3×3×3 k-mesh, spin-polarised): 63 s on 4 vCPUs (Intel Xeon)."]}}